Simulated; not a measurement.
{"material": "Fd-3m MgAl₂O₄(110) on P4₂/mnm SnO₂(100)", "family": "junctions of semiconductors and insulators", "design": {"substrate": "SnO2", "film": "MgAl2O4", "fit": 1}, "method": "One abrupt interface between two stoichiometric slabs in vacuum, at 0 K, with the film strained to the substrate. Indices are on the axes of each space group's standard setting. Each crystal was relaxed beforehand in r²SCAN+rVV10 in VASP. The learned potential PET-MAD ranked its faces and endings, and with D3 chose the arrangement, and but for magnetic metals and some other magnets set the film's thinning and inner displacements and each slab's far face, which DFT holds as they are. r²SCAN+rVV10 in our DFT code (PAW, 480 eV, dipole correction) relaxed up to 6 Å on each side of the interface, and the same atoms of each slab alone, for up to three pairs of endings. The values are those of the pair with the highest work of separation less the cost of its two cuts, which is the potential's less what the bare slabs gain in DFT. Band edges are those of the unstrained bulk crystals in HSE06, plus any spin–orbit shift from r²SCAN in VASP, lined up by the atoms' potentials in each slab's middle, and followed to the interface along any field there.", "check_against_measurements": {"summary": "The valence offsets were compared with published measurements on 103 pairs, whatever face was measured, and the conduction offsets on 40, many of them derived from measured gaps. They were 0.91 and 0.93 eV off (root mean square). Half of the valence offsets were within 0.38 eV, but 19 missed by over 1 eV, and the worst by 3.9 eV. Sorted afterwards, those with a face that is said to be made neutral by a partly filled plane, or with a warning of a field, did no better than predicting no change, and those with a gap of over 6 eV were about 1.2 eV off. The work and the dipole are unchecked. About a fifth of the library was added after this comparison: most of its magnets, ordered alloys and semimetals, every crystal of over 24 atoms, and those with Pr, Nd or a noble gas.", "properties": {"valence offset": {"bar": "missed, with a mean error in a change of 0.92 eV, against a bar of 0.35 and 1.76 for predicting no change", "least_change_taken_as_resolved": "0.95 eV"}, "conduction offset": {"bar": "missed, with a mean error in a change of 0.70 eV, against a bar of 0.35 and 1.42 for predicting no change", "least_change_taken_as_resolved": "0.95 eV"}}}, "known_limit": "Our DFT code often warns that a k-mesh, which is shifted off Γ, lacks the crystal's symmetry. For 107 bulk crystals with that warning, the HSE06 gaps were within 0.1 eV of VASP's. Its effect on the slabs is untested.", "warnings": ["Nothing tests how far the two crystals would react in time, or whether this interface could be grown. Other faces, endings or oxygen contents can give very different values."], "caution": "Some of these results are doubtful; see the notes after them.", "substrate": {"formula": "SnO2", "space_group": "P4_2/mnm", "lattice_lengths_A": [4.752, 4.752, 3.205], "face": "(100)", "cells_in_the_ending": 1, "outer_planes_before_relaxing": "O, Sn at 0.9 Å, O at 1.8 Å, O at 2.4 Å", "on_the_relaxed_bare_face": "each element's outermost atom lies at a depth of 0.0 Å for O and 1.0 Å for Sn", "hse06_gap_eV": 2.85, "r2scan_rvv10_gap_without_spin_orbit_coupling_eV": 1.75, "spin_orbit_coupling_included": true, "bare_ionisation_energy_eV": 9.28, "bare_electron_affinity_eV": 6.43}, "film": {"formula": "MgAl2O4", "space_group": "Fd-3m", "lattice_lengths_A": [8.062, 8.062, 8.062], "face": "(110)", "cells_in_the_ending": 1, "outer_planes_before_relaxing": "AlO, O at 0.3 Å, Mg₂Al₂O₄ at 1.6 Å, Al₂O₂ at 2.9 Å (the cut goes through a plane of Al₂O₂, and leaves it partly filled, with AlO)", "on_the_relaxed_bare_face": "each element's outermost atom lies at a depth of 0.0 Å for O, 0.3 Å for Al and 1.2 Å for Mg", "note": "The lattice lengths are the unstrained crystal's, and the bare levels the strained film's.", "hse06_gap_eV": 7.27, "r2scan_rvv10_gap_without_spin_orbit_coupling_eV": 6.22, "spin_orbit_coupling_included": false, "bare_ionisation_energy_eV": 8.18, "bare_electron_affinity_eV": 0.91}, "fit": "1 cell of MgAl₂O₄(110) on 3 of SnO₂(100), with [1-10] along [01-1], in 45.7 Å² and 170 atoms; the film is strained by +2.1% and −2.6% in the plane and +0.5% along its normal", "values": {"valence_offset_eV": 0.68, "conduction_offset_eV": 5.1, "work_of_separation_J_per_m2": 1.93, "shortest_distance_across_A": 1.83, "interface_dipole_eV": -0.42, "alignment": "staggered (type II), with the lower conduction edge in SnO₂ and the higher valence edge in MgAl₂O₄"}, "standard_errors": {}, "definitions": {"valence_offset_eV": "The film's valence edge less the substrate's.", "conduction_offset_eV": "The film's conduction edge less the substrate's.", "work_of_separation_J_per_m2": "The energy to part the interface into two relaxed slabs, with the film still strained.", "shortest_distance_across_A": "The shortest distance between an atom of the substrate and one of the film.", "interface_dipole_eV": "How far joining raises the film's levels against the substrate's, from where a common vacuum level puts them."}, "search": ["the learned potential PET-MAD, with D3's dispersion, relaxed 32 placings, and has a work of separation of 1.99 J/m² for this one", "SnO₂ ends, before relaxing and in one cell of its face, in O, Sn at 0.9 Å, O at 1.8 Å, O at 2.4 Å", "MgAl₂O₄ ends, before relaxing and in one cell of its face, in AlO, O at 0.3 Å, Mg₂Al₂O₄ at 1.6 Å, Al₂O₂ at 2.9 Å (the cut goes through a plane of Al₂O₂, and leaves it partly filled, with AlO)"], "other_endings": [], "bonding": "shortest distance across 1.83 Å (Al–O, the film's atom first); contacts within 1.17 times their covalent radii and 0.7 Å of both atoms' shortest: Al–O 2.2 per nm² at 1.83 Å, O–Sn 4.4 per nm² at 1.98–2.11 Å, Mg–O 2.2 per nm² at 2.04 Å", "structure": {"cell_A": [[3.205, 4.752, 0.0], [-6.41, 4.752, 0.0], [0.0, 0.0, 53.76]], "symbols": "O Sn O O Sn O O Sn O O Sn O O Sn O O Sn O O Sn O O Sn O O Sn O O Sn O O Sn O O Sn O O Sn O O Sn O O Sn O O Sn O O Sn O O Sn O O Sn O O Sn O O Sn O O Sn O O Sn O O Sn O O Al O Mg Mg Al Al O O O O O O Al Al O O Mg Mg Al Al O O O O O O Al Al O O Mg Mg Al Al O O O O O O Al Al O O Mg Mg Al Al O O O O O O Al Al O O Mg Mg Al Al O O O O O O Al Al O O Mg Mg Al Al O O O O O O Al Al O O Mg Mg Al Al O O O O O Al O", "substrate_atoms": 72, "positions_from_the_learned_potential_A": [[-3.21, 6.48, 7.22], [-1.6, 7.07, 8.25], [-3.2, 8.18, 9.11], [-1.6, 5.72, 9.77], [-3.21, 4.76, 10.65], [-4.81, 3.82, 11.56], [-3.2, 6.2, 12.11], [-1.6, 7.13, 13.03], [-3.2, 8.05, 13.95], [-1.6, 5.68, 14.48], [-3.2, 4.75, 15.4], [-4.81, 3.83, 16.32], [-3.2, 6.2, 16.85], [-1.6, 7.13, 17.78], [-3.2, 8.05, 18.7], [-1.6, 5.68, 19.23], [-3.2, 4.75, 20.15], [-4.82, 3.84, 21.09], [-3.25, 6.22, 21.62], [-1.63, 7.11, 22.48], [-3.18, 8.02, 23.58], [-1.63, 5.64, 23.88], [-3.24, 4.73, 24.64], [-4.61, 4.14, 25.94], [-0.0, 1.73, 7.22], [-4.81, 7.07, 8.25], [0.0, 3.43, 9.11], [-4.81, 5.72, 9.77], [-0.0, 0.01, 10.65], [1.6, 3.82, 11.56], [0.0, 1.45, 12.11], [1.6, 2.38, 13.03], [0.0, 3.3, 13.95], [-4.81, 5.68, 14.48], [0.0, 0.0, 15.4], [1.6, 3.83, 16.32], [-0.0, 1.45, 16.85], [1.6, 2.38, 17.78], [0.0, 3.3, 18.7], [-4.81, 5.68, 19.23], [0.0, 0.0, 20.15], [1.62, 3.88, 21.13], [0.03, 1.5, 21.59], [1.6, 2.44, 22.57], [-0.01, 3.31, 23.53], [-4.87, 5.74, 23.99], [-3.18, 9.48, 25.1], [1.55, 4.01, 26.21], [-0.0, 6.48, 7.22], [-1.6, 2.32, 8.25], [-3.2, 3.43, 9.11], [1.6, 5.72, 9.77], [-0.0, 4.76, 10.65], [-1.6, 3.82, 11.56], [0.0, 6.2, 12.11], [-1.6, 2.38, 13.03], [-3.2, 3.3, 13.95], [1.6, 5.68, 14.48], [-0.0, 4.75, 15.4], [-1.6, 3.83, 16.32], [0.0, 6.2, 16.85], [-1.6, 2.38, 17.78], [-3.2, 3.3, 18.7], [1.6, 5.68, 19.23], [-0.0, 4.75, 20.15], [-1.6, 3.84, 21.11], [0.01, 6.19, 21.6], [-1.57, 2.33, 22.51], [-3.21, 3.21, 23.38], [1.68, 5.65, 24.02], [0.02, 4.8, 24.92], [-1.74, 3.95, 25.8], [-2.51, 3.98, 46.54], [-1.66, 2.51, 46.21], [-0.2, 1.45, 46.32], [-4.05, 4.29, 45.33], [-1.18, 5.22, 45.29], [0.72, 2.26, 44.91], [2.39, 4.89, 45.06], [0.71, 5.9, 45.39], [-2.67, 8.46, 45.13], [-0.78, 3.36, 44.86], [-4.15, 6.18, 44.99], [-0.3, 1.27, 43.71], [1.57, 3.61, 43.97], [-3.24, 7.24, 43.83], [-1.68, 2.53, 43.5], [-3.21, 3.58, 43.56], [-1.76, 6.08, 43.59], [0.76, 4.29, 42.3], [-5.68, 5.35, 42.21], [-0.92, 7.22, 42.28], [-2.53, 4.88, 42.26], [-3.95, 6.12, 42.24], [-1.04, 3.62, 42.18], [-2.53, 8.18, 42.28], [0.69, 6.24, 42.24], [-1.79, 6.1, 40.99], [-3.24, 3.6, 40.99], [-1.71, 2.47, 40.83], [-3.32, 7.23, 40.83], [1.57, 3.6, 40.67], [-0.19, 1.35, 40.67], [-4.09, 4.29, 39.4], [-0.93, 5.41, 39.4], [0.69, 2.48, 39.4], [2.29, 4.85, 39.4], [0.85, 6.11, 39.4], [-2.67, 8.35, 39.4], [-0.92, 3.46, 39.4], [-4.11, 6.25, 39.4], [-0.19, 1.35, 38.13], [1.57, 3.6, 38.13], [-3.32, 7.23, 37.97], [-1.71, 2.47, 37.97], [-3.24, 3.6, 37.81], [-1.79, 6.1, 37.81], [0.71, 4.29, 36.53], [-5.74, 5.41, 36.53], [-0.91, 7.23, 36.53], [-2.51, 4.85, 36.53], [-3.96, 6.11, 36.53], [-1.07, 3.59, 36.53], [-2.53, 8.21, 36.53], [0.7, 6.25, 36.53], [-1.79, 6.1, 35.26], [-3.24, 3.6, 35.26], [-1.71, 2.47, 35.1], [-3.32, 7.23, 35.1], [1.57, 3.6, 34.94], [-0.19, 1.35, 34.94], [-4.09, 4.29, 33.67], [-0.93, 5.41, 33.67], [0.69, 2.48, 33.67], [2.29, 4.85, 33.67], [0.85, 6.11, 33.67], [-2.67, 8.35, 33.67], [-0.92, 3.46, 33.67], [-4.11, 6.25, 33.67], [-0.19, 1.35, 32.4], [1.57, 3.6, 32.4], [-3.32, 7.23, 32.24], [-1.71, 2.47, 32.24], [-3.24, 3.6, 32.08], [-1.79, 6.1, 32.08], [0.71, 4.3, 30.79], [-5.69, 5.36, 30.82], [-0.92, 7.22, 30.79], [-2.52, 4.86, 30.79], [-3.94, 6.11, 30.82], [-1.07, 3.61, 30.85], [-2.53, 8.18, 30.84], [0.7, 6.25, 30.87], [-1.77, 6.08, 29.49], [-3.23, 3.6, 29.5], [-1.67, 2.48, 29.48], [-3.31, 7.2, 29.3], [1.47, 3.57, 29.17], [-0.17, 1.34, 29.29], [-4.24, 4.33, 27.91], [-0.9, 5.42, 27.84], [0.71, 2.36, 28.01], [2.28, 4.82, 28.08], [0.9, 6.05, 28.22], [-2.76, 8.46, 28.14], [-0.9, 3.41, 28.03], [-4.15, 6.22, 28.0], [-0.24, 1.41, 26.62], [-1.83, 2.36, 26.74], [-0.17, 6.38, 26.11]], "relaxed_positions_A": [[-3.21, 6.48, 7.22], [-1.6, 7.07, 8.25], [-3.2, 8.18, 9.11], [-1.6, 5.72, 9.77], [-3.21, 4.76, 10.65], [-4.81, 3.82, 11.56], [-3.2, 6.2, 12.11], [-1.6, 7.13, 13.03], [-3.2, 8.05, 13.95], [-1.6, 5.68, 14.48], [-3.2, 4.75, 15.4], [-4.81, 3.83, 16.32], [-3.2, 6.2, 16.85], [-1.6, 7.13, 17.78], [-3.2, 8.05, 18.7], [-1.6, 5.68, 19.23], [-3.2, 4.75, 20.15], [-4.82, 3.83, 21.07], [-3.25, 6.22, 21.6], [-1.63, 7.11, 22.48], [-3.18, 8.03, 23.57], [-1.64, 5.65, 23.88], [-3.24, 4.72, 24.65], [-4.61, 4.13, 25.94], [-0.0, 1.73, 7.22], [-4.81, 7.07, 8.25], [0.0, 3.43, 9.11], [-4.81, 5.72, 9.77], [-0.0, 0.01, 10.65], [1.6, 3.82, 11.56], [0.0, 1.45, 12.11], [1.6, 2.38, 13.03], [0.0, 3.3, 13.95], [-4.81, 5.68, 14.48], [0.0, 0.0, 15.4], [1.6, 3.83, 16.32], [0.0, 1.45, 16.85], [1.6, 2.38, 17.78], [0.0, 3.3, 18.7], [-4.81, 5.68, 19.23], [0.0, 0.0, 20.15], [1.61, 3.86, 21.1], [0.03, 1.49, 21.57], [1.6, 2.43, 22.57], [-0.02, 3.32, 23.48], [-4.87, 5.73, 23.98], [-3.18, 9.46, 25.11], [1.54, 3.96, 26.15], [-0.0, 6.48, 7.22], [-1.6, 2.32, 8.25], [-3.2, 3.43, 9.11], [1.6, 5.72, 9.77], [-0.0, 4.76, 10.65], [-1.6, 3.82, 11.56], [0.0, 6.2, 12.11], [-1.6, 2.38, 13.03], [-3.2, 3.3, 13.95], [1.6, 5.68, 14.48], [0.0, 4.75, 15.4], [-1.6, 3.83, 16.32], [0.0, 6.2, 16.85], [-1.6, 2.38, 17.78], [-3.2, 3.3, 18.7], [1.6, 5.68, 19.23], [0.0, 4.75, 20.15], [-1.61, 3.83, 21.08], [0.0, 6.18, 21.59], [-1.58, 2.32, 22.51], [-3.22, 3.24, 23.35], [1.68, 5.65, 24.01], [0.02, 4.78, 24.92], [-1.73, 3.88, 25.74], [-2.49, 4.02, 46.57], [-1.64, 2.55, 46.24], [-0.18, 1.49, 46.35], [-4.03, 4.33, 45.36], [-1.16, 5.26, 45.32], [0.74, 2.3, 44.94], [2.41, 4.93, 45.09], [0.73, 5.94, 45.42], [-2.65, 8.5, 45.16], [-0.76, 3.4, 44.89], [-4.13, 6.21, 45.02], [-0.28, 1.31, 43.74], [1.59, 3.65, 44.0], [-3.22, 7.27, 43.86], [-1.66, 2.57, 43.53], [-3.19, 3.62, 43.59], [-1.74, 6.11, 43.62], [0.78, 4.33, 42.33], [-5.66, 5.39, 42.24], [-0.91, 7.26, 42.31], [-2.52, 4.92, 42.29], [-3.93, 6.16, 42.27], [-1.02, 3.66, 42.2], [-2.51, 8.22, 42.31], [0.71, 6.28, 42.27], [-1.77, 6.14, 41.02], [-3.22, 3.64, 41.02], [-1.69, 2.51, 40.86], [-3.3, 7.27, 40.86], [1.59, 3.64, 40.7], [-0.17, 1.38, 40.7], [-4.07, 4.33, 39.43], [-0.92, 5.45, 39.43], [0.71, 2.51, 39.43], [2.31, 4.89, 39.43], [0.87, 6.15, 39.43], [-2.65, 8.38, 39.43], [-0.91, 3.5, 39.43], [-4.09, 6.28, 39.43], [-0.17, 1.38, 38.15], [1.59, 3.64, 38.15], [-3.3, 7.27, 37.99], [-1.69, 2.51, 37.99], [-3.22, 3.64, 37.83], [-1.77, 6.14, 37.83], [0.73, 4.33, 36.56], [-5.72, 5.45, 36.56], [-0.89, 7.27, 36.56], [-2.49, 4.89, 36.56], [-3.94, 6.15, 36.56], [-1.05, 3.63, 36.56], [-2.51, 8.25, 36.56], [0.72, 6.28, 36.56], [-1.77, 6.14, 35.29], [-3.22, 3.64, 35.29], [-1.69, 2.51, 35.13], [-3.3, 7.27, 35.13], [1.59, 3.64, 34.97], [-0.17, 1.38, 34.97], [-4.07, 4.33, 33.7], [-0.92, 5.45, 33.7], [0.71, 2.51, 33.7], [2.31, 4.89, 33.7], [0.87, 6.15, 33.7], [-2.65, 8.38, 33.7], [-0.91, 3.5, 33.7], [-4.09, 6.28, 33.7], [-0.17, 1.38, 32.43], [1.59, 3.64, 32.43], [-3.3, 7.27, 32.27], [-1.69, 2.51, 32.27], [-3.22, 3.64, 32.11], [-1.77, 6.14, 32.11], [0.73, 4.34, 30.83], [-5.68, 5.41, 30.87], [-0.9, 7.26, 30.82], [-2.5, 4.9, 30.82], [-3.92, 6.14, 30.83], [-1.05, 3.65, 30.86], [-2.52, 8.22, 30.84], [0.72, 6.29, 30.88], [-1.75, 6.12, 29.51], [-3.21, 3.64, 29.51], [-1.66, 2.53, 29.5], [-3.29, 7.23, 29.32], [1.49, 3.62, 29.19], [-0.14, 1.39, 29.31], [-4.22, 4.36, 27.93], [-0.87, 5.45, 27.88], [0.74, 2.4, 28.01], [2.32, 4.87, 28.15], [0.93, 6.08, 28.23], [-2.74, 8.49, 28.14], [-0.89, 3.44, 28.01], [-4.13, 6.26, 28.0], [-0.24, 1.39, 26.64], [-1.82, 2.35, 26.74], [-0.16, 6.35, 26.12]], "largest_force_eV_per_A": 0.066}, "notes_on_the_results": {"warnings": ["MgAl₂O₄'s bare levels, and so the dipole, are those of its partly filled plane, and may be far from a real surface's. So may the line-up, where the crystals hardly bond.", "The joined cell has rearranged, moving an atom of O in MgAl₂O₄ by 2.1 Å, and another search could end elsewhere."]}, "run_times": ["structure search with the learned potential PET-MAD and D3 (170 atoms): 600 s on 16 vCPUs (AMD EPYC).", "r²SCAN+rVV10 potentials and edges of a bulk crystal in our DFT code, 2 runs (6 to 14 atoms): 4 to 6 s each on 16 vCPUs (AMD EPYC, Intel Xeon).", "HSE06 band edges of a bulk crystal in our DFT code, 2 runs (6 to 14 atoms): 5 to 11 s each on 16 vCPUs (AMD EPYC, Intel Xeon).", "r²SCAN+rVV10 relaxation of a slab in our DFT code, 3 runs (72 to 170 atoms): 51 to 389 s each on 16 vCPUs (AMD EPYC).", "r²SCAN+rVV10 single point of a slab in our DFT code, 3 runs (72 to 170 atoms): 39 to 167 s each on 16 vCPUs (AMD EPYC)."]}